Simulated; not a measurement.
{"material": "F-43m BP(110) on F-43m GaAs(110)", "family": "junctions of semiconductors and insulators", "design": {"substrate": "GaAs", "film": "BP", "fit": 1}, "method": "One abrupt interface between two stoichiometric slabs in vacuum, at 0 K, with the film strained to the substrate. Indices are on the axes of each space group's standard setting. Each crystal was relaxed beforehand in r²SCAN+rVV10 in VASP. The learned potential PET-MAD ranked its faces and endings, and with D3 chose the arrangement, and but for magnetic metals and some other magnets set the film's thinning and inner displacements and each slab's far face, which DFT holds as they are. r²SCAN+rVV10 in our DFT code (PAW, 480 eV, dipole correction) relaxed up to 6 Å on each side of the interface, and the same atoms of each slab alone, for up to three pairs of endings. The values are those of the pair with the highest work of separation less the cost of its two cuts, which is the potential's less what the bare slabs gain in DFT. Band edges are those of the unstrained bulk crystals in HSE06, plus any spin–orbit shift from r²SCAN in VASP, lined up by the atoms' potentials in each slab's middle, and followed to the interface along any field there.", "check_against_measurements": {"summary": "The valence offsets were compared with published measurements on 103 pairs, whatever face was measured, and the conduction offsets on 40, many of them derived from measured gaps. They were 0.91 and 0.93 eV off (root mean square). Half of the valence offsets were within 0.38 eV, but 19 missed by over 1 eV, and the worst by 3.9 eV. Sorted afterwards, those with a face that is said to be made neutral by a partly filled plane, or with a warning of a field, did no better than predicting no change, and those with a gap of over 6 eV were about 1.2 eV off. The work and the dipole are unchecked. About a fifth of the library was added after this comparison: most of its magnets, ordered alloys and semimetals, every crystal of over 24 atoms, and those with Pr, Nd or a noble gas.", "properties": {"valence offset": {"bar": "missed, with a mean error in a change of 0.92 eV, against a bar of 0.35 and 1.76 for predicting no change", "least_change_taken_as_resolved": "0.95 eV"}, "conduction offset": {"bar": "missed, with a mean error in a change of 0.70 eV, against a bar of 0.35 and 1.42 for predicting no change", "least_change_taken_as_resolved": "0.95 eV"}}}, "known_limit": "Our DFT code often warns that a k-mesh, which is shifted off Γ, lacks the crystal's symmetry. For 107 bulk crystals with that warning, the HSE06 gaps were within 0.1 eV of VASP's. Its effect on the slabs is untested.", "warnings": ["Nothing tests how far the two crystals would react in time, or whether this interface could be grown. Other faces, endings or oxygen contents can give very different values."], "substrate": {"formula": "GaAs", "space_group": "F-43m", "lattice_lengths_A": [5.65, 5.65, 5.65], "face": "(110)", "cells_in_the_ending": 1, "outer_planes_before_relaxing": "GaAs, GaAs at 2.0 Å", "on_the_relaxed_bare_face": "each element's outermost atom lies at a depth of 0.0 Å for As and 0.7 Å for Ga", "hse06_gap_eV": 1.31, "r2scan_rvv10_gap_without_spin_orbit_coupling_eV": 1.02, "spin_orbit_coupling_included": true, "bare_ionisation_energy_eV": 5.17, "bare_electron_affinity_eV": 3.86}, "film": {"formula": "BP", "space_group": "F-43m", "lattice_lengths_A": [4.527, 4.527, 4.527], "face": "(110)", "cells_in_the_ending": 1, "outer_planes_before_relaxing": "BP, BP at 1.6 Å", "on_the_relaxed_bare_face": "each element's outermost atom lies at a depth of 0.0 Å for P and 0.5 Å for B", "note": "The lattice lengths are the unstrained crystal's, and the bare levels the strained film's.", "hse06_gap_eV": 1.95, "r2scan_rvv10_gap_without_spin_orbit_coupling_eV": 1.38, "spin_orbit_coupling_included": false, "bare_ionisation_energy_eV": 6.25, "bare_electron_affinity_eV": 4.3}, "fit": "3 cells of BP(110) on 2 of GaAs(110), with [1-1-2] along [001], in 45.1 Å² and 132 atoms; the film is strained by +1.9% and +1.9% in the plane and −0.4% along its normal", "values": {"valence_offset_eV": -0.15, "conduction_offset_eV": 0.49, "work_of_separation_J_per_m2": 1.55, "shortest_distance_across_A": 2.06, "interface_dipole_eV": 0.93, "alignment": "straddling (type I), with the lower conduction edge in GaAs and the higher valence edge in GaAs"}, "standard_errors": {}, "definitions": {"valence_offset_eV": "The film's valence edge less the substrate's.", "conduction_offset_eV": "The film's conduction edge less the substrate's.", "work_of_separation_J_per_m2": "The energy to part the interface into two relaxed slabs, with the film still strained.", "shortest_distance_across_A": "The shortest distance between an atom of the substrate and one of the film.", "interface_dipole_eV": "How far joining raises the film's levels against the substrate's, from where a common vacuum level puts them."}, "search": ["the learned potential PET-MAD, with D3's dispersion, relaxed 32 placings, and has a work of separation of 1.51 J/m² for this one", "GaAs ends, before relaxing and in one cell of its face, in GaAs, GaAs at 2.0 Å", "BP ends, before relaxing and in one cell of its face, in BP, BP at 1.6 Å"], "other_endings": [], "bonding": "shortest distance across 2.06 Å (B–As, the film's atom first); contacts within 1.17 times their covalent radii and 0.7 Å of both atoms' shortest: B–As 4.4 per nm² at 2.06–2.28 Å, B–Ga 2.2 per nm² at 2.17 Å, P–Ga 4.4 per nm² at 2.28–2.58 Å, P–As 2.2 per nm² at 2.47 Å", "structure": {"cell_A": [[0.0, 5.65, 0.0], [-7.99, 0.0, 0.0], [0.0, 0.0, 60.48]], "symbols": "Ga As Ga As Ga As Ga As Ga As Ga As Ga As Ga As Ga As Ga As Ga As Ga As Ga As Ga As Ga As Ga As Ga As Ga As Ga As Ga As Ga As Ga As Ga As Ga As B P B P B P B P B P B P B P B P B P B P B P B P B P B P B P B P B P B P B P B P B P B P B P B P B P B P B P B P B P B P B P B P B P B P B P B P B P B P B P B P B P B P", "substrate_atoms": 48, "positions_from_the_learned_potential_A": [[-2.0, 2.42, 8.53], [-4.0, 1.23, 7.86], [-4.0, 0.01, 10.02], [-2.0, 4.25, 10.12], [-2.0, 2.81, 12.11], [-4.0, 1.39, 12.08], [-3.99, 0.0, 14.09], [-2.0, 4.24, 14.09], [-2.0, 2.82, 16.09], [-3.99, 1.41, 16.09], [-3.99, 0.0, 18.09], [-2.0, 4.24, 18.09], [-2.0, 2.82, 20.09], [-3.99, 1.41, 20.09], [-3.99, 0.0, 22.08], [-2.0, 4.24, 22.08], [-2.0, 2.82, 24.08], [-3.99, 1.41, 24.08], [-3.97, 5.61, 26.07], [-1.97, 4.23, 26.05], [-2.03, 2.89, 28.09], [-3.97, 1.47, 28.02], [-3.67, 0.86, 30.34], [-2.16, 4.58, 29.89], [-6.0, 2.42, 8.53], [-0.01, 1.23, 7.86], [-0.0, 0.01, 10.02], [-6.0, 4.25, 10.12], [-5.99, 2.81, 12.11], [-0.0, 1.39, 12.08], [-7.99, 0.0, 14.09], [-5.99, 4.24, 14.09], [-5.99, 2.82, 16.09], [0.0, 1.41, 16.09], [0.0, 0.0, 18.09], [-5.99, 4.24, 18.09], [-5.99, 2.82, 20.09], [-7.99, 1.41, 20.09], [-7.99, 0.0, 22.08], [-5.99, 4.24, 22.08], [-5.99, 2.82, 24.08], [0.0, 1.41, 24.08], [-0.02, 0.01, 26.05], [-6.01, 4.25, 26.12], [-6.01, 2.67, 27.99], [-0.04, 1.34, 28.09], [-7.86, 5.28, 29.87], [-6.45, 3.29, 30.34], [-0.03, 4.82, 52.17], [-7.23, 3.12, 52.62], [-7.89, 2.18, 50.94], [-7.2, 0.34, 50.93], [-7.89, 5.0, 49.33], [-7.22, 3.12, 49.33], [-7.89, 2.18, 47.74], [-7.22, 0.3, 47.74], [-7.89, 5.0, 46.14], [-7.22, 3.12, 46.14], [-7.89, 2.18, 44.55], [-7.22, 0.3, 44.55], [-7.89, 5.0, 42.96], [-7.22, 3.12, 42.96], [-7.89, 2.18, 41.36], [-7.22, 0.3, 41.36], [-7.89, 5.0, 39.77], [-7.22, 3.12, 39.77], [-7.89, 2.18, 38.18], [-7.22, 0.3, 38.18], [-7.89, 5.01, 36.58], [-7.22, 3.13, 36.59], [-7.9, 2.19, 35.01], [-7.23, 0.32, 34.99], [-7.88, 5.04, 33.37], [-7.24, 3.18, 33.43], [-7.81, 2.25, 31.82], [-7.1, 0.45, 31.85], [-2.7, 1.06, 52.17], [-1.9, 5.0, 52.62], [-2.56, 4.07, 50.94], [-1.87, 2.22, 50.93], [-2.57, 1.23, 49.33], [-1.89, 5.01, 49.33], [-2.56, 4.06, 47.74], [-1.89, 2.18, 47.74], [-2.56, 1.23, 46.14], [-1.89, 5.01, 46.14], [-2.56, 4.06, 44.55], [-1.89, 2.18, 44.55], [-2.56, 1.23, 42.96], [-1.89, 5.01, 42.96], [-2.56, 4.06, 41.36], [-1.89, 2.18, 41.36], [-2.56, 1.23, 39.77], [-1.89, 5.01, 39.77], [-2.56, 4.06, 38.18], [-1.89, 2.18, 38.18], [-2.56, 1.23, 36.59], [-1.89, 5.0, 36.57], [-2.56, 4.05, 34.97], [-1.89, 2.17, 34.99], [-2.53, 1.21, 33.4], [-1.91, 4.98, 33.33], [-2.65, 3.89, 31.75], [-1.92, 2.1, 31.75], [-5.36, 2.94, 52.17], [-4.57, 1.23, 52.62], [-5.22, 0.3, 50.94], [-4.53, 4.11, 50.93], [-5.23, 3.12, 49.33], [-4.56, 1.24, 49.33], [-5.23, 0.29, 47.74], [-4.56, 4.07, 47.74], [-5.23, 3.12, 46.14], [-4.56, 1.24, 46.14], [-5.23, 0.29, 44.55], [-4.56, 4.07, 44.55], [-5.23, 3.12, 42.96], [-4.56, 1.24, 42.96], [-5.23, 0.29, 41.36], [-4.56, 4.07, 41.36], [-5.23, 3.12, 39.77], [-4.56, 1.24, 39.77], [-5.23, 0.29, 38.18], [-4.56, 4.07, 38.18], [-5.23, 3.12, 36.59], [-4.56, 1.24, 36.59], [-5.22, 0.29, 35.0], [-4.55, 4.07, 35.0], [-5.26, 3.1, 33.46], [-4.52, 1.24, 33.43], [-5.13, 0.31, 31.85], [-4.69, 4.06, 31.87]], "relaxed_positions_A": [[-2.0, 2.42, 8.53], [-4.0, 1.23, 7.86], [-4.0, 0.01, 10.02], [-2.0, 4.25, 10.12], [-2.0, 2.81, 12.11], [-4.0, 1.39, 12.08], [-3.99, 0.0, 14.09], [-2.0, 4.24, 14.09], [-2.0, 2.82, 16.09], [-3.99, 1.41, 16.09], [-3.99, 0.0, 18.09], [-2.0, 4.24, 18.09], [-2.0, 2.82, 20.09], [-3.99, 1.41, 20.09], [-3.99, 0.0, 22.08], [-2.0, 4.24, 22.08], [-2.0, 2.82, 24.08], [-3.99, 1.41, 24.08], [-3.96, 5.61, 26.08], [-1.96, 4.22, 26.06], [-2.03, 2.89, 28.11], [-3.97, 1.46, 28.0], [-3.68, 0.86, 30.34], [-2.16, 4.6, 29.9], [-6.0, 2.42, 8.53], [-0.01, 1.23, 7.86], [-0.0, 0.01, 10.02], [-6.0, 4.25, 10.12], [-5.99, 2.81, 12.11], [-0.0, 1.39, 12.08], [-7.99, 0.0, 14.09], [-5.99, 4.24, 14.09], [-5.99, 2.82, 16.09], [0.0, 1.41, 16.09], [0.0, 0.0, 18.09], [-5.99, 4.24, 18.09], [-5.99, 2.82, 20.09], [-7.99, 1.41, 20.09], [-7.99, 0.0, 22.08], [-5.99, 4.24, 22.08], [-5.99, 2.82, 24.08], [0.0, 1.41, 24.08], [-0.02, 0.01, 26.04], [-6.01, 4.26, 26.11], [-6.01, 2.67, 27.97], [-0.03, 1.33, 28.07], [-7.84, 5.27, 29.87], [-6.44, 3.27, 30.33], [-0.04, 4.83, 52.19], [-7.23, 3.12, 52.64], [-7.89, 2.19, 50.96], [-7.2, 0.34, 50.95], [-7.9, 5.0, 49.35], [-7.22, 3.13, 49.35], [-7.89, 2.18, 47.76], [-7.22, 0.31, 47.76], [-7.89, 5.01, 46.17], [-7.22, 3.13, 46.17], [-7.89, 2.18, 44.57], [-7.22, 0.31, 44.57], [-7.89, 5.01, 42.98], [-7.22, 3.13, 42.98], [-7.89, 2.18, 41.38], [-7.22, 0.31, 41.39], [-7.89, 5.01, 39.79], [-7.22, 3.13, 39.79], [-7.89, 2.18, 38.2], [-7.22, 0.31, 38.2], [-7.89, 5.01, 36.6], [-7.22, 3.14, 36.6], [-7.91, 2.2, 35.02], [-7.23, 0.32, 35.0], [-7.89, 5.05, 33.38], [-7.24, 3.18, 33.44], [-7.82, 2.25, 31.83], [-7.1, 0.46, 31.85], [-2.7, 1.06, 52.19], [-1.91, 5.0, 52.64], [-2.56, 4.07, 50.96], [-1.87, 2.23, 50.95], [-2.57, 1.24, 49.35], [-1.9, 5.01, 49.35], [-2.57, 4.07, 47.76], [-1.9, 2.19, 47.76], [-2.57, 1.24, 46.17], [-1.9, 5.01, 46.17], [-2.57, 4.07, 44.57], [-1.9, 2.19, 44.57], [-2.57, 1.24, 42.98], [-1.9, 5.01, 42.98], [-2.57, 4.07, 41.38], [-1.9, 2.19, 41.39], [-2.57, 1.24, 39.79], [-1.9, 5.01, 39.79], [-2.57, 4.07, 38.2], [-1.9, 2.19, 38.2], [-2.57, 1.23, 36.6], [-1.9, 5.01, 36.59], [-2.56, 4.05, 34.98], [-1.89, 2.17, 35.01], [-2.53, 1.21, 33.42], [-1.92, 4.98, 33.34], [-2.66, 3.9, 31.77], [-1.92, 2.11, 31.76], [-5.36, 2.95, 52.19], [-4.57, 1.24, 52.64], [-5.23, 0.31, 50.96], [-4.54, 4.11, 50.95], [-5.23, 3.12, 49.35], [-4.56, 1.25, 49.35], [-5.23, 0.3, 47.76], [-4.56, 4.07, 47.76], [-5.23, 3.12, 46.17], [-4.56, 1.25, 46.17], [-5.23, 0.3, 44.57], [-4.56, 4.07, 44.57], [-5.23, 3.12, 42.98], [-4.56, 1.25, 42.98], [-5.23, 0.3, 41.38], [-4.56, 4.07, 41.39], [-5.23, 3.12, 39.79], [-4.56, 1.25, 39.79], [-5.23, 0.3, 38.2], [-4.56, 4.07, 38.2], [-5.23, 3.12, 36.61], [-4.56, 1.24, 36.61], [-5.23, 0.3, 35.02], [-4.56, 4.07, 35.02], [-5.26, 3.1, 33.47], [-4.52, 1.25, 33.44], [-5.13, 0.32, 31.85], [-4.69, 4.06, 31.88]], "largest_force_eV_per_A": 0.033}, "run_times": ["structure search with the learned potential PET-MAD and D3 (132 atoms): 325 s on 16 vCPUs (AMD EPYC).", "r²SCAN+rVV10 potentials and edges of a bulk crystal in our DFT code, 2 runs (2 atoms): 6 to 9 s each on 16 vCPUs (Intel Xeon).", "HSE06 band edges of a bulk crystal in our DFT code, 2 runs (2 atoms): 7 to 11 s each on 16 vCPUs (Intel Xeon).", "r²SCAN+rVV10 relaxation of a slab in our DFT code, 3 runs (48 to 132 atoms): 44 to 260 s each on 16 vCPUs (AMD EPYC, Intel Xeon).", "r²SCAN+rVV10 single point of a slab in our DFT code, 3 runs (48 to 132 atoms): 24 to 212 s each on 16 vCPUs (AMD EPYC, Intel Xeon)."]}